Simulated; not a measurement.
{"formula": "SnB2S4", "space_group": "P2_1/c", "property": "Bader charges", "method": {"name": "r²SCAN, with Bader's analysis of the density", "program": "our DFT code", "known_error": "In our tests on over 100 crystals, our DFT code's and VASP's mean charges of an element differed by 0.01 e in the median, and by about 0.3 e at most, in perchlorates, where our DFT code's match a calculation with all the electrons."}, "notes": ["Sites are numbered by element in the order of the structure's list, and are given only where an element's atoms differ by 0.05 e or more.", "A Bader charge is not an oxidation state: in a salt it's usually smaller, and in an alloy it also counts how the atoms share the space.", "Our own script averages the atoms' charges, and gives any maximum of the density on a bond between two like atoms of a non-metal or metalloid to those atoms.", "The values leave out spin–orbit coupling.", "The remaining notes are on the crystal's structure and ground state.", "The gap in r²SCAN is typically 20 to 30% too narrow, by our tests."], "structure": {"cell": {"a": 6.526, "b": 14.295, "c": 6.06, "beta": 111.56}, "sites": [["Sn", "4e", 0.2196, 0.1113, 0.2548], ["B", "4e", 0.2713, 0.7281, 0.8214], ["B", "4e", 0.4686, 0.5803, 0.5816], ["S", "4e", 0.0874, 0.7374, 0.0051], ["S", "4e", 0.2668, 0.0062, 0.8578], ["S", "4e", 0.3771, 0.6003, 0.8445], ["S", "4e", 0.4679, 0.1952, 0.0406]], "relaxed_in": "r²SCAN", "starting_structure": "a guess, made by putting other elements into another crystal's structure, and relaxing or resizing it with learned potentials"}, "values": {"mean_charges_e": {"Sn": 1.14, "B": 1.64, "S": -1.1}, "charges_of_unlike_sites_e": {"S1": -1.11, "S2": -1.07, "S3": -1.12, "S4": -1.12}, "mean_basin_volumes_Å3": {"Sn": 24.1, "B": 3.6, "S": 25.0}}, "ground_state": {"method": "r²SCAN", "program": "our DFT code", "energy_above_hull_meV_per_atom": 19, "magnetic_order": "none"}, "run_times": {"this_property": ["Our DFT code, r²SCAN single point with Bader charges (28 atoms, 80 k-points): 31 s on 16 vCPUs (AMD EPYC)."]}}